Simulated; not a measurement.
{"property": "nucleation of a metal on a surface: a small cluster, flat against heaped", "metal": "Al", "atoms": 4, "substrate": "monolayer 1T-SnS₂", "series": ["Al clusters on monolayer 1T-SnS₂, by the number of atoms", "Clusters of 4 atoms on monolayer 1T-SnS₂, by the metal", "Clusters of 4 Al atoms, by the substrate"], "slab": "It's one free-standing layer. Its cell has 48 atoms.", "method": "Plane-wave PAW DFT, with a dipole correction, a 2×2 k-mesh and 0.03 eV of Gaussian smearing, from which the energies are extrapolated to none. r²SCAN+rVV10 (cutoff 450 eV) chose the structures. PBEsol (420 eV) and rev-vdW-DF2 (420 eV) relaxed those again wherever they give a value, with no wider search. Each of these has its own lattice constant. HSE06+D3(BJ) (420 eV) gives single points on r²SCAN+rVV10's structures. In the DFT code each final energy had a search for lower electronic states with collinear spins, which doesn't try every magnetic order. There is no spin–orbit, zero-point or thermal term, and no vibrations were calculated. The free atom is in each method's lowest state, which needn't be the real atom's.", "search": "The learned potentials PET-MAD-S v1.6.0 and PET-OMat-S v1.0.0 (with D3) and a third one relaxed 490 random, grown and altered starts, and any that split or came within 4.3 Å of its periodic image was dropped. r²SCAN+rVV10 at 450 eV on a 1×1 k-mesh shifted off Γ began to relax 22 of their low structures, and went on with 8, of which 4 had the full settings. A potential also chose some of the relaxations' steps, but every structure here ends on DFT's own forces (at most 0.06 eV/Å, or 0.08 in the other relaxed methods).", "definitions": "A cluster is heaped if an atom sits on top of others, or stands over 1.2 Å above one and clearly further from the slab, so an upright one counts. Any other is called flat, and can be tilted, puckered or even three-dimensional. Either may be a saddle. One under which a bond of the slab has parted counts apart, as reacted. Reactions, alloying and defects weren't searched for. But for their difference, the energies are of the lower of flat and heaped, and a positive binding is a gain.", "known_errors": "This method missed our own marks against measurements. In r²SCAN+rVV10, dimers' binding on metals had a median error of 47% (0.09 eV; always guessing the measured median gives 34%), too strong in 6 of 14, with the right sign in 10 of 11 changes over 0.1 eV. Lone atoms' binding, nearly all on metals, had a median error of 26% (0.53 eV; always guessing the measured median gives 15%), too strong in 21 of 26, with the right sign in 48 of 62 changes over 0.1 eV. Whether the flat cluster of six is the lower gave the observed wetting in 50 of 59 pairs, and wrongly said 'wets' in 9 and 'does not wet' in 0, while guessing that metals alone are wetted gets 50. No nitride, silica or passivated face was among these. A search of twice the effort from another seed, on 25 random pairs of this sort, ended over 0.1 eV lower for 8 of 129 structures and as much higher for 1 (by at most 1.2 eV, or 11% of that one's binding against free atoms). It found 6 forms that the first hadn't, and missed 3. With a denser mesh (and a metal one layer thicker) or a wider sheet, the binding per atom of 12 clusters of four against free atoms moved by at most 0.09 eV (2%). Heaped less flat moved by at most 0.11 eV (10% of its mean size), but for one case whose new search missed the lowest heap, by 2.0 eV.", "doubts": ["Some of these results are doubtful; see the notes after them."], "note": "Its flat form's atoms differ in height by 1.5 Å, so that form isn't a level layer.", "energies_eV": {"heaped less flat, for the whole cluster (positive if flat is lower)": {"r²SCAN+rVV10": 0.92, "PBEsol": 0.62, "rev-vdW-DF2": 0.67, "HSE06+D3(BJ)": 1.28}, "binding per atom, against lone adatoms": {"r²SCAN+rVV10": 0.62, "PBEsol": 0.38, "rev-vdW-DF2": 0.37, "HSE06+D3(BJ)": 0.71}, "binding of the last atom, against a lone adatom": {"r²SCAN+rVV10": 1.45, "PBEsol": 1.12}, "energy per atom over the bulk metal": {"r²SCAN+rVV10": 0.69, "PBEsol": 0.53, "rev-vdW-DF2": 0.25}, "binding per atom, against free atoms": {"r²SCAN+rVV10": 3.05, "PBEsol": 3.28, "rev-vdW-DF2": 3.09, "HSE06+D3(BJ)": 3.08}, "binding against two clusters, of 2 and 2 atoms": {"r²SCAN+rVV10": 2.17, "PBEsol": 1.6, "rev-vdW-DF2": 1.54, "HSE06+D3(BJ)": 2.27}}, "agreement_on_the_sign": {"heaped less flat, for the whole cluster (positive if flat is lower)": "all 4 methods agree", "binding per atom, against lone adatoms": "all 4 methods agree"}, "reacted_over_the_lowest_intact_in_r²SCAN+rVV10_eV": -5.27, "structures_in_r²SCAN+rVV10": {"surface_cell_ang": [[14.62, 0.0], [7.31, 12.66]], "flat": {"shape": "three-dimensional", "raised_atoms": 0, "distances_between_neighbours_ang": [2.57, 2.57, 2.57], "each_atom's_nearest_in_the_slab_ang": ["S 2.31, S 2.31, S 2.41", "S 2.65", "S 2.31, S 2.31, S 2.41", "S 2.31, S 2.31, S 2.41"], "heights_over_the_clean_slab's_highest_atom_but_H_ang": [0.99, 2.46, 0.98, 0.98], "largest_move_of_a_slab_atom_but_H_ang": 0.83, "bader_charge_e": 4.9, "atoms'_Hirshfeld_moments_muB": [0.0, 0.0, 0.0, 0.0], "moment_of_the_cell_muB": 0.0, "highest_filled_and_lowest_empty_level_on_the_mesh_from_the_vacuum_eV": [-5.08, -4.64], "binding_within_the_cluster_lifted_off_and_frozen_eV": 5.75, "binding_of_that_frozen_cluster_to_the_slab_eV": 6.46, "distance_to_its_periodic_image_ang": 11.0, "atoms_from_its_middle_ang": ["Al 0.00 2.11 -0.36", "Al 0.00 0.00 1.11", "Al 1.82 -1.05 -0.37", "Al -1.82 -1.05 -0.37"], "nearest_slab_atoms_ang": ["S -3.69 0.03 -1.20", "S 3.69 0.03 -1.19", "S -1.82 -3.21 -1.20", "S 1.82 -3.21 -1.19", "S 1.87 3.18 -1.19", "S -1.87 3.18 -1.20", "S 0.00 0.00 -1.54", "Sn 1.85 -1.07 -3.64", "Sn -1.85 -1.07 -3.65", "Sn 0.00 2.14 -3.64"]}, "heaped": {"shape": "three-dimensional", "raised_atoms": 1, "distances_between_neighbours_ang": [2.59, 2.59, 2.59], "each_atom's_nearest_in_the_slab_ang": ["S 2.27, S 2.36, S 2.36", "S 2.28, S 2.35, S 2.36", "S 3.38", "S 2.27, S 2.36, S 2.36"], "heights_over_the_clean_slab's_highest_atom_but_H_ang": [1.26, 1.26, 2.83, 1.26], "largest_move_of_a_slab_atom_but_H_ang": 0.43, "bader_charge_e": 4.84, "atoms'_Hirshfeld_moments_muB": [0.0, 0.0, 0.0, 0.0], "moment_of_the_cell_muB": 0.0, "highest_filled_and_lowest_empty_level_on_the_mesh_from_the_vacuum_eV": [-4.63, -4.55], "binding_within_the_cluster_lifted_off_and_frozen_eV": 5.82, "binding_of_that_frozen_cluster_to_the_slab_eV": 5.46, "distance_to_its_periodic_image_ang": 11.1, "atoms_from_its_middle_ang": ["Al -1.78 -1.03 -0.39", "Al 0.00 2.06 -0.39", "Al 0.00 0.00 1.18", "Al 1.78 -1.03 -0.39"], "nearest_slab_atoms_ang": ["S -3.52 -2.03 -1.46", "S 3.53 -2.03 -1.45", "S 0.00 4.07 -1.45", "S -1.92 1.11 -1.37", "S 0.00 -2.22 -1.37", "S 1.93 1.11 -1.37"]}, "reacted": {"shape": "planar", "distances_between_neighbours_ang": [2.8, 2.8, 3.3], "each_atom's_nearest_in_the_slab_ang": ["S 2.18, S 2.24, S 2.27", "S 2.20, S 2.21, S 2.34", "S 2.20, S 2.22, S 2.36", "S 2.18, S 2.23, S 2.27"], "heights_over_the_clean_slab's_highest_atom_but_H_ang": [0.27, 0.83, 0.77, 0.32], "slab_bonds_parted": {"S–Sn": 13}, "largest_move_of_a_slab_atom_but_H_ang": 1.87, "bader_charge_e": 9.03, "atoms'_Hirshfeld_moments_muB": [0.0, 0.0, 0.0, 0.0], "moment_of_the_cell_muB": 0.0, "highest_filled_and_lowest_empty_level_on_the_mesh_from_the_vacuum_eV": [-6.0, -5.04], "distance_to_its_periodic_image_ang": 7.1, "atoms_from_its_middle_ang": ["Al 2.65 2.79 -0.28", "Al 0.06 1.88 0.28", "Al -1.60 -0.98 0.22", "Al -1.12 -3.69 -0.23"], "nearest_slab_atoms_ang": ["S 0.22 -2.19 0.62", "S 2.02 0.94 0.69", "S -1.75 1.01 1.16", "S -1.00 -5.92 -0.27", "S 4.63 3.83 -0.29", "S -3.14 -2.76 0.23", "S 0.83 4.09 0.18", "Sn 2.61 2.53 -2.93", "Sn -1.00 -3.44 -2.88", "Sn -2.77 -0.44 -2.30", "Sn -0.95 2.53 -2.32"]}}, "states_in_HSE06+D3(BJ)": {"flat": {"moment_of_the_cell_muB": 0.0, "highest_filled_and_lowest_empty_level_on_the_mesh_from_the_vacuum_eV": [-5.19, -4.51]}, "heaped": {"moment_of_the_cell_muB": 0.0, "highest_filled_and_lowest_empty_level_on_the_mesh_from_the_vacuum_eV": [-4.56, -4.43]}, "clean slab": {"band_edges_from_the_vacuum_on_a_3x3_mesh_through_Gamma_eV": [-7.41, -4.94]}, "D3's_part_of_heaped_less_flat_which_can_jump_with_coordination_eV": 0.01}, "lone_adatom": {"binding_against_the_free_atom_eV": {"r²SCAN+rVV10": 2.43, "PBEsol": 2.91, "rev-vdW-DF2": 2.72, "HSE06+D3(BJ)": 2.37}, "in_r²SCAN+rVV10": {"each_atom's_nearest_in_the_slab_ang": ["S 2.62, S 2.62, S 2.62"], "heights_over_the_clean_slab's_highest_atom_but_H_ang": [1.63], "largest_move_of_a_slab_atom_but_H_ang": 0.07, "bader_charge_e": 1.0, "atoms'_Hirshfeld_moments_muB": [0.0], "moment_of_the_cell_muB": 0.0, "work_function_eV": 5.0}}, "free_atom's_unpaired_electrons": {"r²SCAN+rVV10": 1.0, "PBEsol": 1.0, "rev-vdW-DF2": 1.0, "HSE06+D3(BJ)": 1.0}, "bulk_metal_cohesive_energy_eV": {"r²SCAN+rVV10": 3.74, "PBEsol": 3.81, "rev-vdW-DF2": 3.35}, "clean_slab_in_r²SCAN+rVV10": {"band_edges_from_the_vacuum_on_a_3x3_mesh_through_Gamma_eV": [-7.12, -5.16]}, "other_runs": "Those of the lone adatom, the clean slab and the other references are in this pair's record of two atoms, and each smaller cluster's in its own.", "notes_on_the_results": {"doubts": ["The lone adatom is only metastable. A separate search found one that stretches or opens a bond of the surface, and is more strongly bound by 1.08 eV in PBEsol (27% of its binding), 1.12 eV in rev-vdW-DF2 (29% of its binding) and 1.30 eV in r²SCAN+rVV10 (35% of its binding).", "With 2, 3 and 4 Al a reacted structure lies lower in r²SCAN+rVV10, so the intact ones that the energies use are only metastable.", "The program questioned the state or energy of the lone adatom in HSE06+D3(BJ) (excitonic_instability)."]}, "run_times": ["relaxations with a learned potential, and not DFT, 5 runs (52 atoms): 1 to 28 s each on one shared H100.", "search for a cluster's structures on the learned potential PET-MAD-S v1.6.0 (52 atoms): 499 s on 8 vCPUs (AMD EPYC).", "search for a cluster's structures on the learned potential PET-OMat-S v1.0.0 (52 atoms): 237 s on 8 vCPUs (Intel Xeon).", "r²SCAN+rVV10 points of a first look at a cluster, in the DFT code, 9 runs (52 atoms): 65 to 274 s each on 8 vCPUs (AMD EPYC, AMD EPYC 9755, Intel Xeon).", "r²SCAN+rVV10 points of a first look at a cluster (first steps chosen on PET-MAD-S v1.6.0, corrected to them), in the DFT code, 8 runs (52 atoms): 92 to 175 s each on 8 vCPUs (AMD EPYC, AMD EPYC 9755).", "r²SCAN+rVV10 points of a first look at a cluster (first steps chosen on PET-OMat-S v1.0.0, corrected to them), in the DFT code, 5 runs (52 atoms): 95 to 136 s each on 8 vCPUs (AMD EPYC, AMD EPYC 9755).", "r²SCAN+rVV10 points that relax a cluster (first steps chosen on PET-OMat-S v1.0.0, corrected to them), in the DFT code, 4 runs (52 atoms): 24 to 95 s each on 8 vCPUs (AMD EPYC, Intel Xeon).", "r²SCAN+rVV10 points that relax a cluster, in the DFT code, 2 runs (52 atoms): 48 to 62 s each on 8 vCPUs (AMD EPYC).", "r²SCAN+rVV10 points that relax a cluster (first steps chosen on PET-MAD-S v1.6.0, corrected to them), in the DFT code, 2 runs (52 atoms): 393 to 624 s each on 8 vCPUs (Intel Xeon).", "r²SCAN+rVV10 points that relax a cluster, with the search for lower states (first steps chosen on PET-OMat-S v1.0.0, corrected to them), in the DFT code, 2 runs (52 atoms): 123 to 170 s each on 16 vCPUs (AMD EPYC).", "r²SCAN+rVV10 points that relax a cluster, with the search for lower states, in the DFT code (52 atoms): 245 s on 16 vCPUs (Intel Xeon).", "r²SCAN+rVV10 points that relax a cluster, with the search for lower states (first steps chosen on PET-MAD-S v1.6.0, corrected to them), in the DFT code (52 atoms): 261 s on 16 vCPUs (AMD EPYC).", "PBEsol points that relax a cluster, with the search for lower states (first steps chosen on PET-OMat-S v1.0.0, corrected to them), in the DFT code (52 atoms): 65 s on 16 vCPUs (AMD EPYC).", "rev-vdW-DF2 points that relax a cluster, with the search for lower states (first steps chosen on PET-OMat-S v1.0.0, corrected to them), in the DFT code (52 atoms): 95 s on 16 vCPUs (AMD EPYC).", "HSE06+D3(BJ) single point of a cluster on its slab, with the search for lower states, in the DFT code, 2 runs (52 atoms): 26 to 103 s each on one H100.", "r²SCAN+rVV10 single points of a cluster lifted off its slab, with the search for lower states, in the DFT code, 2 runs (4 atoms): 159 to 246 s each on 8 vCPUs (AMD EPYC 9755).", "PBEsol points that relax a cluster, with the search for lower states (first steps chosen on PET-MAD-S v1.6.0, corrected to them), in the DFT code (52 atoms): 170 s on 16 vCPUs (Intel Xeon).", "rev-vdW-DF2 points that relax a cluster, with the search for lower states (first steps chosen on PET-MAD-S v1.6.0, corrected to them), in the DFT code (52 atoms): 238 s on 16 vCPUs (AMD EPYC)."]}